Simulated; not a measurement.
{"formula": "Nb3Te5", "space_group": "P1", "property": "orbital make-up of the electronic states", "method": {"name": "r²SCAN+rVV10, with Löwdin's projections of the states", "program": "our DFT code", "known_error": "In our tests on 61 crystals, our DFT code and VASP agreed within 0.05 eV on a centre and 1 point on a share nine times in ten, but another choice of orbitals often changes a share by 10 to 60% of itself, and typically moves a centre by 0.1 eV, or by 0.3 for an early metal's d and 0.7 for a metal's p."}, "notes": ["Our DFT code projects the states on free atoms' orbitals, made orthogonal by Löwdin's method, and our own script averages over energy, so counts and shares are approximate.", "A shell's centre is the mean energy of the middle 80% of its filled states, over all its element's atoms, and its marks are the means around their 10% and 90% points. Its count includes its share of the bonds, so a formally empty shell has one too.", "Energies are from the Fermi level, and states are counted down to −17 eV. A shell may have gaps between its marks, so its centre is a mean and needn't be a level. Weight in a distant band can pull a mark far out, and the centre too.", "Densities of states are of both spins, and are converged to about 5%, except beside narrow peaks and in dips. Those at the Fermi level are averaged over about 0.1 eV, so beside a steep edge they take in its tail.", "The rest of the states lies in shells that aren't named, such as most elements' outer s, or in no orbital, as between the atoms. Most metals' empty p shells aren't projected on, so their neighbours' counts and shares take in part of that weight.", "These states are calculated without spin–orbit coupling, which would split Te 5p."], "caution": "The crystal's structure or ground state is in some doubt; see the notes after the results.", "structure": {"cell": {"a": 6.515, "b": 7.964, "c": 8.819, "alpha": 107.95, "beta": 97.16, "gamma": 105.7}, "sites": [["Nb", "1a", 0, 0, 0], ["Nb", "1a", 0.0754, 0.3041, 0.7901], ["Nb", "1a", 0.196, 0.3879, 0.4086], ["Nb", "1a", 0.4077, 0.7843, 0.8021], ["Nb", "1a", 0.6023, 0.1874, 0.1958], ["Nb", "1a", 0.8089, 0.5806, 0.5998], ["Te", "1a", 0.0375, 0.6484, 0.9202], ["Te", "1a", 0.1075, 0.9411, 0.689], ["Te", "1a", 0.2314, 0.0307, 0.3035], ["Te", "1a", 0.3094, 0.3582, 0.1041], ["Te", "1a", 0.4586, 0.4277, 0.7085], ["Te", "1a", 0.5075, 0.7443, 0.4968], ["Te", "1a", 0.6367, 0.83, 0.1066], ["Te", "1a", 0.6937, 0.1499, 0.8901], ["Te", "1a", 0.8157, 0.2088, 0.491], ["Te", "1a", 0.9069, 0.5485, 0.2943]], "relaxed_in": "r²SCAN+rVV10", "starting_structure": "a guess, made by putting other elements into another crystal's structure, and relaxing or resizing it with learned potentials"}, "values": {"filled_shells": {"Nb 4d": {"electrons_per_atom": 4.4, "centre_eV": -2.58, "lower_mark_eV": -6.9, "upper_mark_eV": -0.5}, "Te 5s": {"electrons_per_atom": 1.7, "centre_eV": -11.8, "lower_mark_eV": -12.8, "upper_mark_eV": -8.5}, "Te 5p": {"electrons_per_atom": 4.2, "centre_eV": -3.51, "lower_mark_eV": -5.5, "upper_mark_eV": -1.5}}, "states_at_the_fermi_level_per_eV_per_atom": 0.21, "mean_states_per_eV_per_atom_in_ranges_from_the_fermi_level": {"−1.5 to 0 eV": 0.5, "−0.3 to 0 eV": 0.26, "0 to 0.3 eV": 0.41, "0 to 1.5 eV": 0.52}, "shares_at_the_fermi_level_percent": {"Nb 4d": 75, "Te 5p": 20, "Te 5s": 1, "the rest": 4}, "states_at_the_fermi_level_per_eV_per_atom_of_its_element": {"Nb 4d": 0.42, "Te 5s": 0.005, "Te 5p": 0.067}}, "ground_state": {"method": "r²SCAN+rVV10", "program": "our DFT code", "energy_above_hull_meV_per_atom": 46, "magnetic_order": "antiferromagnetic"}, "notes_on_the_results": {"notes": ["Within 1.5 eV of the Fermi level the density of states, per eV and atom and averaged over about 0.1 eV, is highest (1.02) at the upper end of that range. Within 1.5 eV of the Fermi level it is lowest (0.19) at −0.05 eV.", "The remaining notes are on the crystal's structure and ground state.", "DFT often gives a metal weak moments that the real one lacks, so this one's may not be real.", "Spin–orbit coupling takes the ground state's density of states at the Fermi level from 0.21 to 0.25 per eV per atom."]}, "run_times": {"this_property": ["Our DFT code, r²SCAN+rVV10 single point with density of states (32 atoms, 72 k-points, 400-point k-mesh for the density of states, spin-polarised): 57 min on 16 vCPUs (Intel Xeon)."]}}